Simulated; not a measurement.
{"series": "Core-level shifts of the host's atoms around a guest on a site of Ge next to Si on a site of Ge in germanium", "what_changes": "the guest and the charge, and with them at times the shape or the kind of site", "about": "These values are gathered from the members' own records, and the series may have further members that aren't given here. A pair of members is compared in the methods that have both. The methods disagree on it if two put it in opposite orders, each by more than any stated margin, and it's otherwise too close to tell if one is within that margin. Signs are counted likewise. A percentage is null where the mean size is within the margin. Agreement between methods doesn't show that they're right.", "quantities": [{"quantity": "the Ge 2p shift of the defect's own Ge, or else of the one whose bonds it changes most, or if our count of bonds finds none, of the one within 5.5 Å that has the largest initial-state shift, against its own site in the perfect crystal (or, if it's on none, the mean of the sites), in eV", "methods_and_checks": ["Each is a ΔSCF shift in VASP, with a whole core hole, on r²SCAN's structure in a cell of 216 sites, and is positive for a higher binding energy. A small v is a vacancy. This method missed its lab check: r²SCAN's shifts of hosts' atoms were a mean 56% off those measured for the same bonds at surfaces, at interfaces and in films, mostly too large at charged defects and too small at neutral ones, and its shifts of guests were 89% off. That of Si–H in silicon had the wrong sign, and no metal's line was checked. With one k-point, atoms that should be alike beside a deep defect in silicon can differ in their places and shifts, and the most shifted of them is the one given. This host's narrow gap probably gives it the same error."], "members": [{"member": "As_Ge–Si_Ge(+1)", "note": "The Ge is on or near a site of its own, 2.5 Å from the nearest part of the defect, and has 3 Ge at 2.45 to 2.46 Å and 1 As at 2.50 Å. With the hole the lowest empty level lies only 0.18 eV in PBEsol above the highest filled one, at this k-point. So some charge may have fallen towards that hole, or another final state may lie close by, and this shift is less sure.", "r²SCAN": 0.55, "HSE06": 0.58, "PBEsol": 0.5}, {"member": "B_Ge–Si_Ge(-1)", "note": "The Ge is on or near a site of its own, 2.4 Å from the nearest part of the defect, and has 1 Si at 2.44 Å and 3 Ge at 2.45 to 2.47 Å.", "r²SCAN": -0.24, "HSE06": -0.24, "PBEsol": -0.22}, {"member": "Bi_Ge–Si_Ge(+1)", "note": "The Ge is on or near a site of its own, 2.7 Å from the nearest part of the defect, and has 3 Ge at 2.44 Å and 1 Bi at 2.69 Å.", "r²SCAN": 0.36, "HSE06": 0.38, "PBEsol": 0.33}, {"member": "C_Ge–Si_Ge(0)", "note": "The Ge is on or near a site of its own, 2.1 Å from the nearest part of the defect, and has 1 C at 2.12 Å and 3 Ge at 2.50 to 2.51 Å. With the hole the lowest empty level lies only 0.20 eV in PBEsol above the highest filled one, at this k-point. So some charge may have fallen towards that hole, or another final state may lie close by, and this shift is less sure.", "r²SCAN": 0.37, "HSE06": 0.39, "PBEsol": 0.33}, {"member": "Ga_Ge–Si_Ge(-1)", "note": "The Ge is on or near a site of its own, 2.4 Å from the nearest part of the defect, and has 1 Ga at 2.43 Å and 3 Ge at 2.44 to 2.45 Å.", "r²SCAN": -0.52, "HSE06": -0.53, "PBEsol": -0.47}, {"member": "In_Ge–Si_Ge(-1)", "note": "The Ge is on or near a site of its own, 2.6 Å from the nearest part of the defect, and has 3 Ge at 2.43 Å and 1 In at 2.56 Å. With the hole the far atoms feel only part of the charge that they do of a hole in the perfect crystal (74% in PBEsol). So some charge may have fallen towards that hole, or another final state may lie close by, and this shift is less sure.", "r²SCAN": -0.61, "HSE06": -0.62, "PBEsol": -0.55}, {"member": "N_Ge–Si_Ge(-1)", "note": "The Ge is on or near a site of its own, 2.0 Å from the nearest part of the defect, and has 1 N at 1.97 Å and 3 Ge at 2.45 to 2.54 Å.", "r²SCAN": 0.34, "HSE06": 0.39, "PBEsol": 0.28}, {"member": "P_Ge–Si_Ge(+1)", "note": "The Ge is on or near a site of its own, 2.4 Å from the nearest part of the defect, and has 1 P at 2.43 Å and 3 Ge at 2.46 to 2.47 Å. With the hole the lowest empty level lies only 0.18 eV in PBEsol above the highest filled one, at this k-point. So some charge may have fallen towards that hole, or another final state may lie close by, and this shift is less sure.", "r²SCAN": 0.61, "HSE06": 0.63, "PBEsol": 0.55}, {"member": "Sb_Ge–Si_Ge(+1)", "note": "The Ge is on or near a site of its own, 2.6 Å from the nearest part of the defect, and has 3 Ge at 2.44 to 2.45 Å and 1 Sb at 2.63 Å.", "r²SCAN": 0.43, "HSE06": 0.45, "PBEsol": 0.4}, {"member": "Si_Ge–Si_Ge(0)", "note": "The Ge is on or near a site of its own, 2.4 Å from the nearest part of the defect, and has 1 Si at 2.41 Å and 3 Ge at 2.45 to 2.46 Å.", "r²SCAN": 0.01, "HSE06": 0.01, "PBEsol": 0.0}], "agreement": {"margin": 0.1, "all methods": {"on_each_member's_sign": {"agree": 9, "disagree": 0, "too_close_to_tell": 1}, "on_each_pair's_order": {"agree": 36, "disagree": 0, "too_close_to_tell": 9}}, "HSE06 against r²SCAN": {"on_each_member's_sign": {"agree": 9, "disagree": 0, "too_close_to_tell": 1}, "on_each_pair's_order": {"agree": 37, "disagree": 0, "too_close_to_tell": 8}, "mean_difference": 0.014, "mean_absolute_difference_as_percent_of_the_mean_size": 4.5, "mean_absolute_difference_in_changes_between_members_as_percent_of_their_mean_size": 4.3}, "PBEsol against r²SCAN": {"on_each_member's_sign": {"agree": 9, "disagree": 0, "too_close_to_tell": 1}, "on_each_pair's_order": {"agree": 36, "disagree": 0, "too_close_to_tell": 9}, "mean_difference": -0.015, "mean_absolute_difference_as_percent_of_the_mean_size": 10.1, "mean_absolute_difference_in_changes_between_members_as_percent_of_their_mean_size": 10.0}}}]}